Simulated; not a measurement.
{"material": "P6₃/m Si₃N₄(11-20) on P4₂/mnm MgF₂(110)", "family": "junctions of semiconductors and insulators", "design": {"substrate": "MgF2", "film": "Si3N4", "fit": 1}, "method": "One abrupt interface between two stoichiometric slabs in vacuum, at 0 K, with the film strained to the substrate. Indices are on the axes of each space group's standard setting. Each crystal was relaxed beforehand in r²SCAN+rVV10 in VASP. The learned potential PET-MAD ranked its faces and endings, and with D3 chose the arrangement, and but for magnetic metals and some other magnets set the film's thinning and inner displacements and each slab's far face, which DFT holds as they are. r²SCAN+rVV10 in our DFT code (PAW, 480 eV, dipole correction) relaxed up to 6 Å on each side of the interface, and the same atoms of each slab alone, for up to three pairs of endings. The values are those of the pair with the highest work of separation less the cost of its two cuts, which is the potential's less what the bare slabs gain in DFT. Band edges are those of the unstrained bulk crystals in HSE06, plus any spin–orbit shift from r²SCAN in VASP, lined up by the atoms' potentials in each slab's middle, and followed to the interface along any field there.", "check_against_measurements": {"summary": "The valence offsets were compared with published measurements on 103 pairs, whatever face was measured, and the conduction offsets on 40, many of them derived from measured gaps. They were 0.91 and 0.93 eV off (root mean square). Half of the valence offsets were within 0.38 eV, but 19 missed by over 1 eV, and the worst by 3.9 eV. Sorted afterwards, those with a face that is said to be made neutral by a partly filled plane, or with a warning of a field, did no better than predicting no change, and those with a gap of over 6 eV were about 1.2 eV off. The work and the dipole are unchecked. About a fifth of the library was added after this comparison: most of its magnets, ordered alloys and semimetals, every crystal of over 24 atoms, and those with Pr, Nd or a noble gas.", "properties": {"valence offset": {"bar": "missed, with a mean error in a change of 0.92 eV, against a bar of 0.35 and 1.76 for predicting no change", "least_change_taken_as_resolved": "0.95 eV"}, "conduction offset": {"bar": "missed, with a mean error in a change of 0.70 eV, against a bar of 0.35 and 1.42 for predicting no change", "least_change_taken_as_resolved": "0.95 eV"}}}, "warnings": ["Nothing tests how far the two crystals would react in time, or whether this interface could be grown. Other faces, endings or oxygen contents can give very different values."], "caution": "Some of these results are doubtful; see the notes after them.", "substrate": {"formula": "MgF2", "space_group": "P4_2/mnm", "lattice_lengths_A": [4.586, 4.586, 3.027], "face": "(110)", "cells_in_the_ending": 1, "outer_planes_before_relaxing": "F, Mg₂F₂ at 1.3 Å, F at 2.6 Å", "on_the_relaxed_bare_face": "each element's outermost atom lies at a depth of 0.0 Å for F and 1.1 Å for Mg", "hse06_gap_eV": 9.63, "r2scan_rvv10_gap_without_spin_orbit_coupling_eV": 8.14, "spin_orbit_coupling_included": false, "bare_ionisation_energy_eV": 11.38, "bare_electron_affinity_eV": 1.75}, "film": {"formula": "Si3N4", "space_group": "P6_3/m", "lattice_lengths_A": [7.597, 7.597, 2.903], "face": "(11-20)", "cells_in_the_ending": 1, "outer_planes_before_relaxing": "N, Si₂N at 1.0 Å, N at 1.4 Å, SiN₂ at 2.4 Å (the cut goes through a plane of Si₂N₂, and leaves it partly filled, with N)", "on_the_relaxed_bare_face": "each element's outermost atom lies at a depth of 0.0 Å for N and 0.5 Å for Si", "note": "The lattice lengths are the unstrained crystal's, and the bare levels the strained film's.", "hse06_gap_eV": 5.79, "r2scan_rvv10_gap_without_spin_orbit_coupling_eV": 4.97, "spin_orbit_coupling_included": false, "bare_ionisation_energy_eV": 9.82, "bare_electron_affinity_eV": 4.03}, "fit": "1 cell of Si₃N₄(11-20) on 2 of MgF₂(110), with [0001] along [001], in 39.3 Å² and 142 atoms; the film is strained by +4.3% and −1.4% in the plane and −0.5% along its normal", "values": {"valence_offset_eV": 2.14, "conduction_offset_eV": -1.7, "work_of_separation_J_per_m2": 1.54, "shortest_distance_across_A": 1.71, "interface_dipole_eV": 0.58, "alignment": "straddling (type I), with the lower conduction edge in Si₃N₄ and the higher valence edge in Si₃N₄"}, "standard_errors": {}, "definitions": {"valence_offset_eV": "The film's valence edge less the substrate's.", "conduction_offset_eV": "The film's conduction edge less the substrate's.", "work_of_separation_J_per_m2": "The energy to part the interface into two relaxed slabs, with the film still strained.", "shortest_distance_across_A": "The shortest distance between an atom of the substrate and one of the film.", "interface_dipole_eV": "How far joining raises the film's levels against the substrate's, from where a common vacuum level puts them."}, "search": ["the learned potential PET-MAD, with D3's dispersion, relaxed 32 placings of 2 pairs of endings, and has a work of separation of 1.57 J/m² for this one", "MgF₂ ends, before relaxing and in one cell of its face, in F, Mg₂F₂ at 1.3 Å, F at 2.6 Å", "Si₃N₄ ends, before relaxing and in one cell of its face, in N, Si₂N at 1.0 Å, N at 1.4 Å, SiN₂ at 2.4 Å (the cut goes through a plane of Si₂N₂, and leaves it partly filled, with N)"], "other_endings": ["in the same DFT with Si₃N₄ ending in Si₂N, N at 1.1 Å, N at 1.4 Å, SiN₂ at 2.3 Å (the cut goes through a plane of Si₂N₂, and leaves it partly filled, with Si₂N), which ranks 1.51 J/m² behind: valence offset +6.82 eV, conduction offset +2.98 eV, dipole +1.80 eV and work of separation 0.58 J/m², with a bare ionisation energy of 6.36 eV for Si₃N₄ and Si–F nearest across (its joined cell's furthest atom, of Si, moved 0.94 Å; less sure, for a field in a slab, next to no gap in the joined cell, states deep in a bare slab's gap and a rearranged bare slab)"], "bonding": "shortest distance across 1.71 Å (Si–F, the film's atom first); contacts within 1.17 times their covalent radii and 0.7 Å of both atoms' shortest: Si–F 2.5 per nm² at 1.71 Å, N–Mg 2.5 per nm² at 2.05 Å", "structure": {"cell_A": [[3.027, 0.0, 0.0], [0.0, 12.972, 0.0], [0.0, 0.0, 53.76]], "symbols": "F Mg Mg F F F F Mg Mg F F F F Mg Mg F F F F Mg Mg F F F F Mg Mg F F F F Mg Mg F F F F Mg Mg F F F F Mg Mg F F F F Mg Mg F F F F Mg Mg F F F F Mg Mg F F F F Mg Mg F F F N Si N Si N Si N N Si N N Si N Si Si N Si N N Si N N Si N N Si N Si Si N Si N N Si N N Si N N Si N Si Si N Si N N Si N N Si N N Si N Si Si N Si N N Si N N Si N Si N Si N", "substrate_atoms": 72, "positions_from_the_learned_potential_A": [[3.02, 0.01, 7.27], [0.0, 3.24, 8.68], [1.51, 0.0, 8.43], [1.52, 2.02, 8.47], [1.52, 4.47, 8.46], [3.02, 12.97, 9.83], [3.03, 3.25, 10.59], [0.0, 0.0, 11.8], [1.51, 3.24, 11.88], [1.51, 5.2, 11.84], [1.51, 1.29, 11.84], [0.0, 3.24, 13.13], [0.0, 0.0, 13.82], [0.0, 3.24, 15.1], [1.51, 0.0, 15.1], [1.51, 1.96, 15.1], [1.51, 4.52, 15.1], [0.0, 0.0, 16.38], [0.0, 3.24, 17.06], [0.0, 0.0, 18.34], [1.51, 3.24, 18.34], [1.51, 5.21, 18.34], [1.51, 1.28, 18.34], [0.0, 3.24, 19.62], [0.0, 0.0, 20.3], [3.03, 3.25, 21.64], [1.51, 12.97, 21.57], [1.51, 1.96, 21.61], [1.51, 4.54, 21.56], [0.0, 12.85, 22.81], [3.03, 3.42, 23.59], [3.03, 0.12, 24.74], [1.51, 3.25, 24.99], [1.52, 5.28, 25.07], [1.51, 1.32, 24.5], [3.03, 3.15, 26.15], [3.02, 6.49, 7.27], [0.0, 9.73, 8.68], [1.51, 6.49, 8.43], [1.52, 8.5, 8.47], [1.52, 10.96, 8.46], [3.02, 6.48, 9.83], [3.03, 9.73, 10.59], [0.0, 6.49, 11.8], [1.51, 9.73, 11.88], [1.51, 11.69, 11.84], [1.51, 7.77, 11.84], [0.0, 9.73, 13.13], [0.0, 6.49, 13.82], [0.0, 9.73, 15.1], [1.51, 6.49, 15.1], [1.51, 8.45, 15.1], [1.51, 11.01, 15.1], [0.0, 6.49, 16.38], [0.0, 9.73, 17.06], [0.0, 6.49, 18.34], [1.51, 9.73, 18.34], [1.51, 11.69, 18.34], [1.51, 7.77, 18.34], [0.0, 9.73, 19.62], [0.0, 6.49, 20.3], [3.03, 9.72, 21.57], [1.51, 6.47, 21.61], [1.51, 8.44, 21.61], [1.51, 10.98, 21.58], [0.0, 6.52, 22.94], [3.03, 9.67, 23.57], [0.0, 6.47, 24.94], [1.51, 9.74, 24.75], [1.51, 11.65, 24.78], [1.52, 7.81, 24.96], [0.0, 9.67, 26.25], [1.51, 9.41, 46.49], [3.02, 9.73, 45.95], [3.02, 11.6, 45.56], [1.51, 12.24, 45.09], [3.02, 2.85, 45.07], [1.51, 2.48, 44.5], [1.51, 0.66, 44.18], [3.02, 9.3, 44.13], [3.02, 7.92, 43.24], [1.51, 7.09, 43.03], [1.51, 2.94, 42.73], [3.02, 10.43, 42.88], [1.51, 11.33, 42.87], [1.51, 0.14, 42.58], [3.02, 3.35, 41.99], [3.02, 5.11, 41.75], [1.51, 5.95, 41.68], [3.02, 0.37, 41.73], [3.02, 9.19, 41.51], [1.51, 8.77, 40.56], [1.51, 7.08, 40.35], [3.02, 2.75, 40.36], [3.02, 1.04, 40.15], [1.51, 0.56, 39.37], [1.51, 9.49, 38.98], [3.02, 3.78, 38.98], [1.51, 4.68, 38.96], [1.51, 6.4, 38.76], [3.02, 9.91, 38.17], [3.03, 11.63, 37.98], [1.51, 12.53, 37.95], [3.02, 6.82, 37.95], [3.02, 2.79, 37.56], [1.51, 2.31, 36.78], [1.51, 0.6, 36.57], [3.02, 9.23, 36.58], [3.02, 7.52, 36.37], [1.51, 7.05, 35.59], [1.51, 3.01, 35.2], [3.02, 10.27, 35.2], [1.51, 11.17, 35.18], [1.51, 12.89, 34.98], [3.02, 3.43, 34.39], [3.03, 5.14, 34.2], [1.51, 6.05, 34.17], [3.02, 0.33, 34.17], [3.02, 9.27, 33.78], [1.51, 8.79, 33.0], [1.51, 7.08, 32.81], [3.02, 2.77, 32.81], [3.02, 1.09, 32.61], [1.51, 0.72, 31.67], [1.51, 9.38, 31.4], [3.02, 3.89, 31.48], [1.51, 4.72, 31.41], [1.51, 6.48, 31.17], [3.02, 9.71, 30.58], [3.02, 11.49, 30.58], [1.51, 12.33, 30.39], [3.02, 6.84, 30.39], [3.03, 2.73, 30.15], [1.51, 1.89, 30.0], [1.51, 0.5, 29.13], [3.02, 9.15, 28.99], [3.02, 7.36, 28.65], [1.51, 7.02, 27.98], [3.02, 10.35, 27.83], [1.51, 11.17, 27.81], [1.51, 12.92, 27.44], [3.02, 0.25, 26.77]], "relaxed_positions_A": [[3.02, 0.01, 7.27], [0.0, 3.24, 8.68], [1.51, 0.0, 8.43], [1.52, 2.02, 8.47], [1.52, 4.47, 8.46], [3.02, 12.97, 9.83], [3.03, 3.25, 10.59], [0.0, 0.0, 11.8], [1.51, 3.24, 11.88], [1.51, 5.2, 11.84], [1.51, 1.29, 11.84], [0.0, 3.24, 13.13], [0.0, 0.0, 13.82], [0.0, 3.24, 15.1], [1.51, 0.0, 15.1], [1.51, 1.96, 15.1], [1.51, 4.52, 15.1], [0.0, 0.0, 16.38], [0.0, 3.24, 17.06], [0.0, 0.0, 18.34], [1.51, 3.24, 18.34], [1.51, 5.21, 18.34], [1.51, 1.28, 18.34], [0.0, 3.24, 19.62], [0.0, 0.0, 20.3], [3.03, 3.26, 21.63], [1.51, 12.98, 21.57], [1.51, 1.97, 21.61], [1.51, 4.54, 21.56], [-0.0, 12.87, 22.82], [3.03, 3.42, 23.57], [3.03, 0.15, 24.74], [1.51, 3.3, 24.97], [1.51, 5.32, 25.01], [1.51, 1.35, 24.54], [3.03, 3.26, 26.13], [3.02, 6.49, 7.27], [0.0, 9.73, 8.68], [1.51, 6.49, 8.43], [1.52, 8.5, 8.47], [1.52, 10.96, 8.46], [3.02, 6.48, 9.83], [3.03, 9.73, 10.59], [0.0, 6.49, 11.8], [1.51, 9.73, 11.88], [1.51, 11.69, 11.84], [1.51, 7.77, 11.84], [0.0, 9.73, 13.13], [0.0, 6.49, 13.82], [0.0, 9.73, 15.1], [1.51, 6.49, 15.1], [1.51, 8.45, 15.1], [1.51, 11.01, 15.1], [0.0, 6.49, 16.38], [0.0, 9.73, 17.06], [0.0, 6.49, 18.34], [1.51, 9.73, 18.34], [1.51, 11.69, 18.34], [1.51, 7.77, 18.34], [0.0, 9.73, 19.62], [0.0, 6.49, 20.3], [3.03, 9.73, 21.56], [1.51, 6.48, 21.61], [1.51, 8.45, 21.62], [1.51, 10.99, 21.59], [0.0, 6.53, 22.94], [3.03, 9.7, 23.58], [0.0, 6.5, 24.94], [1.51, 9.76, 24.75], [1.51, 11.68, 24.81], [1.51, 7.84, 24.96], [-0.0, 9.66, 26.27], [1.51, 9.38, 46.53], [3.02, 9.71, 45.99], [3.02, 11.58, 45.6], [1.51, 12.22, 45.13], [3.02, 2.82, 45.11], [1.51, 2.46, 44.54], [1.51, 0.64, 44.22], [3.02, 9.27, 44.17], [3.02, 7.89, 43.28], [1.51, 7.07, 43.07], [1.51, 2.92, 42.77], [3.02, 10.4, 42.92], [1.51, 11.31, 42.91], [1.51, 0.12, 42.62], [3.02, 3.33, 42.03], [3.03, 5.09, 41.79], [1.51, 5.93, 41.72], [3.02, 0.35, 41.77], [3.02, 9.16, 41.55], [1.51, 8.75, 40.6], [1.51, 7.06, 40.39], [3.02, 2.72, 40.4], [3.02, 1.01, 40.19], [1.51, 0.54, 39.41], [1.51, 9.47, 39.02], [3.02, 3.76, 39.02], [1.51, 4.66, 39.0], [1.51, 6.38, 38.8], [3.02, 9.89, 38.21], [3.03, 11.61, 38.02], [1.51, 12.51, 37.99], [3.02, 6.79, 37.99], [3.02, 2.76, 37.6], [1.51, 2.28, 36.82], [1.51, 0.57, 36.61], [3.02, 9.21, 36.62], [3.02, 7.5, 36.41], [1.51, 7.02, 35.63], [1.51, 2.98, 35.24], [3.02, 10.24, 35.24], [1.51, 11.15, 35.22], [1.51, 12.87, 35.02], [3.02, 3.4, 34.43], [3.03, 5.12, 34.24], [1.51, 6.02, 34.21], [3.02, 0.31, 34.21], [3.02, 9.25, 33.82], [1.51, 8.77, 33.04], [1.51, 7.06, 32.86], [3.02, 2.74, 32.86], [3.02, 1.06, 32.64], [1.51, 0.68, 31.7], [1.51, 9.35, 31.44], [3.03, 3.86, 31.52], [1.51, 4.7, 31.48], [1.51, 6.45, 31.21], [3.02, 9.67, 30.6], [3.02, 11.45, 30.6], [1.51, 12.29, 30.4], [3.03, 6.81, 30.44], [3.02, 2.7, 30.2], [1.51, 1.87, 30.02], [1.51, 0.47, 29.16], [3.02, 9.12, 29.01], [3.03, 7.3, 28.66], [1.51, 6.94, 28.02], [3.02, 10.33, 27.85], [1.51, 11.16, 27.84], [1.51, 12.92, 27.45], [3.03, 0.26, 26.79]], "largest_force_eV_per_A": 0.07}, "notes_on_the_results": {"warnings": ["The slab of Si₃N₄ carries a field, by which its levels are put 0.16 eV lower at the interface than in its middle. The values are less sure for that.", "Alone, the slab of Si₃N₄ has states deep in its gap, as a face that isn't fully reconstructed does. Its bare levels, the dipole and the work may therefore be far from a real surface's, and so may the line-up where the crystals hardly bond."]}, "run_times": ["structure search with the learned potential PET-MAD and D3 (142 atoms): 263 s on 16 vCPUs (AMD EPYC).", "r²SCAN+rVV10 potentials and edges of a bulk crystal in our DFT code, 2 runs (6 to 14 atoms): 3 to 7 s each on 16 vCPUs (AMD EPYC).", "HSE06 band edges of a bulk crystal in our DFT code, 2 runs (6 to 14 atoms): 5 to 12 s each on 16 vCPUs (AMD EPYC, Intel Xeon).", "r²SCAN+rVV10 relaxation of a slab in our DFT code, 5 runs (70 to 142 atoms): 41 to 1,777 s each on 16 vCPUs (AMD EPYC, Intel Xeon).", "r²SCAN+rVV10 single point of a slab in our DFT code, 5 runs (70 to 142 atoms): 18 to 333 s each on 16 vCPUs (AMD EPYC, Intel Xeon)."]}